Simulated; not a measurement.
{"series": "OH replaced by Br, on a rearranged form of hydroxylated hexagonal La₂O₃(0001), with OH", "what_changes": "the coverage", "about": "These values are gathered from the members' own records, and the series may have further members that aren't given here. A pair of members is compared in the methods that have both. The methods disagree on it if two put it in opposite orders, each by more than any stated margin, and it's otherwise too close to tell if one is within that margin. Signs are counted likewise. A percentage is null where the mean size is within the margin. Agreement between methods doesn't show that they're right.", "quantities": [{"quantity": "the mean energy of OH(surface) + HBr(g) → Br(surface) + H₂O(g), in eV", "methods_and_checks": ["r²SCAN+rVV10, on the lowest structures that a search on learned potentials and DFT's relaxations found. A mean or a change counts from the starting surface. RPBE, rev-vdW-DF2 and HSE06 are single points on the r²SCAN+rVV10 structures and lattice, and of those only rev-vdW-DF2 has dispersion. The cell keeps the untreated lattice, so a modified layer can be strained. Energies have no zero-point, thermal or spin–orbit terms, and none is a barrier. These values haven't been checked against measurements. The starting surface is a rearranged form, which a search with nothing added found below the surface as it was first made."], "members": [{"member": "0.8 per nm², or 1/9 for each (1×1) cell of the unreconstructed face", "note": "The added atoms lie on the surface, and break none of its back bonds. New bonds among the surface's own atoms: 1 La–O.", "r²SCAN+rVV10": -1.68, "RPBE": -1.14, "rev-vdW-DF2": -1.48, "HSE06": -1.58}, {"member": "2.5 per nm², or 1/3 for each (1×1) cell of the unreconstructed face", "note": "Back bonds broken in the cell, besides those of the atoms that were exchanged: 2. Added atoms that lie beneath a neighbour: 0. New bonds among the surface's own atoms: 6 La–O. These changes count from a shifted, turned or mirrored copy of the starting surface, which is nearer to this structure.", "r²SCAN+rVV10": -1.34, "RPBE": -1.12, "rev-vdW-DF2": -1.22, "HSE06": -1.28}, {"member": "5.0 per nm², or 2/3 for each (1×1) cell of the unreconstructed face", "note": "Back bonds broken in the cell, besides those of the atoms that were exchanged: 2. Added atoms that lie beneath a neighbour: 0. New bonds among the surface's own atoms: 5 La–O. These changes count from a shifted, turned or mirrored copy of the starting surface, which is nearer to this structure.", "r²SCAN+rVV10": -1.03, "RPBE": -0.81, "rev-vdW-DF2": -0.92, "HSE06": -0.97}, {"member": "7.5 per nm², or 1 for each (1×1) cell of the unreconstructed face", "note": "Back bonds broken in the cell, besides those of the atoms that were exchanged: 14 (6 of them to the starting surface's bridging OH, NHₓ or F). Added atoms that lie beneath a neighbour: 4. Atoms other than H, N, O, S and halogens that lie over 1.2 Å from the starting places that they best match: 9 La (up to 4.5 Å; 4 lifted by over 1.5 Å, and at most 3.0). With so many moved, another matching of the atoms could give far fewer broken and new bonds. New bonds among the surface's own atoms: 14 La–O. These changes count from the rearranged start. Of the back bonds of the surface as it was first made it breaks fewer (13), so some may only undo that rearrangement. New bonds to the starting surface's terminal groups aren't counted, though those can take part.", "r²SCAN+rVV10": -0.84, "RPBE": -0.98, "rev-vdW-DF2": -0.78, "HSE06": -0.97}, {"member": "10.0 per nm², or 4/3 for each (1×1) cell of the unreconstructed face", "note": "Back bonds broken in the cell, besides those of the atoms that were exchanged: 5. Added atoms that lie beneath a neighbour: 4. Atoms other than H, N, O, S and halogens that lie over 1.2 Å from the starting places that they best match: 9 La (up to 4.2 Å; 5 lifted by over 1.5 Å, and at most 2.8). With so many moved, another matching of the atoms could give far fewer broken and new bonds. New bonds among the surface's own atoms: 7 La–O. New bonds to the starting surface's terminal groups aren't counted, though those can take part.", "r²SCAN+rVV10": -0.83, "RPBE": -0.89, "rev-vdW-DF2": -0.76, "HSE06": -0.92}], "agreement": {"margin": 0.03, "all methods": {"on_each_member's_sign": {"agree": 5, "disagree": 0}, "on_each_pair's_order": {"agree": 6, "disagree": 2, "too_close_to_tell": 2}}, "RPBE against r²SCAN+rVV10": {"on_each_member's_sign": {"agree": 5, "disagree": 0}, "on_each_pair's_order": {"agree": 6, "disagree": 2, "too_close_to_tell": 2}, "mean_difference": 0.156, "mean_absolute_difference_as_percent_of_the_mean_size": 20.6, "mean_absolute_difference_in_changes_between_members_as_percent_of_their_mean_size": 74.5}, "rev-vdW-DF2 against r²SCAN+rVV10": {"on_each_member's_sign": {"agree": 5, "disagree": 0}, "on_each_pair's_order": {"agree": 9, "disagree": 0, "too_close_to_tell": 1}, "mean_difference": 0.112, "mean_absolute_difference_as_percent_of_the_mean_size": 9.8, "mean_absolute_difference_in_changes_between_members_as_percent_of_their_mean_size": 15.0}, "HSE06 against r²SCAN+rVV10": {"on_each_member's_sign": {"agree": 5, "disagree": 0}, "on_each_pair's_order": {"agree": 8, "disagree": 0, "too_close_to_tell": 2}, "mean_difference": 0.0, "mean_absolute_difference_as_percent_of_the_mean_size": 7.7, "mean_absolute_difference_in_changes_between_members_as_percent_of_their_mean_size": 27.7}}}, {"quantity": "the rise of the vacuum level over the slab's inside, in eV", "methods_and_checks": [{"for": ["0.8 per nm², or 1/9 for each (1×1) cell of the unreconstructed face"], "about": "r²SCAN+rVV10, on the lowest structures that a search on learned potentials and DFT's relaxations found. A mean or a change counts from the starting surface. RPBE, rev-vdW-DF2 and HSE06 are single points on the r²SCAN+rVV10 structures and lattice, and of those only rev-vdW-DF2 has dispersion. The cell keeps the untreated lattice, so a modified layer can be strained. Energies have no zero-point, thermal or spin–orbit terms, and none is a barrier. These values haven't been checked against measurements. The starting surface is a rearranged form, which a search with nothing added found below the surface as it was first made."}, {"for": ["2.5 per nm², or 1/3 for each (1×1) cell of the unreconstructed face", "5.0 per nm², or 2/3 for each (1×1) cell of the unreconstructed face", "7.5 per nm², or 1 for each (1×1) cell of the unreconstructed face", "10.0 per nm², or 4/3 for each (1×1) cell of the unreconstructed face"], "about": "r²SCAN+rVV10, on the lowest structures that a search on learned potentials and DFT's relaxations found. A mean or a change counts from the starting surface. RPBE, rev-vdW-DF2 and HSE06 are single points on the r²SCAN+rVV10 structures and lattice, and of those only rev-vdW-DF2 has dispersion. The cell keeps the untreated lattice, so a modified layer can be strained. Energies have no zero-point, thermal or spin–orbit terms, and none is a barrier. These values haven't been checked against measurements. The starting surface is a rearranged form, which a search with nothing added found below the surface as it was first made. A rebuilt layer's shift of levels depends on the structure that its search ended in, which all the methods share. In 76 such layers a second search moved it by a mean 22% (0.24 eV) in r²SCAN+rVV10, and by up to 2 eV, with a change of sign. It moved 78 plain overlayers' shifts by a mean 4%, and seven of those by 0.05 to 0.5 eV."}], "members": [{"member": "0.8 per nm², or 1/9 for each (1×1) cell of the unreconstructed face", "r²SCAN+rVV10": 0.39, "RPBE": 0.39, "rev-vdW-DF2": 0.38, "HSE06": 0.39}, {"member": "2.5 per nm², or 1/3 for each (1×1) cell of the unreconstructed face", "r²SCAN+rVV10": 1.29, "RPBE": 1.27, "rev-vdW-DF2": 1.24, "HSE06": 1.29}, {"member": "5.0 per nm², or 2/3 for each (1×1) cell of the unreconstructed face", "r²SCAN+rVV10": 2.44, "RPBE": 2.35, "rev-vdW-DF2": 2.32, "HSE06": 2.45}, {"member": "7.5 per nm², or 1 for each (1×1) cell of the unreconstructed face", "r²SCAN+rVV10": 2.05, "RPBE": 1.98, "rev-vdW-DF2": 1.97, "HSE06": 2.05}, {"member": "10.0 per nm², or 4/3 for each (1×1) cell of the unreconstructed face", "r²SCAN+rVV10": 2.72, "RPBE": 2.62, "rev-vdW-DF2": 2.6, "HSE06": 2.72}], "agreement": {"margin": 0.03, "all methods": {"on_each_member's_sign": {"agree": 5, "disagree": 0}, "on_each_pair's_order": {"agree": 10, "disagree": 0}}, "RPBE against r²SCAN+rVV10": {"on_each_member's_sign": {"agree": 5, "disagree": 0}, "on_each_pair's_order": {"agree": 10, "disagree": 0}, "mean_difference": -0.056, "mean_absolute_difference_as_percent_of_the_mean_size": 3.1, "mean_absolute_difference_in_changes_between_members_as_percent_of_their_mean_size": 4.6}, "rev-vdW-DF2 against r²SCAN+rVV10": {"on_each_member's_sign": {"agree": 5, "disagree": 0}, "on_each_pair's_order": {"agree": 10, "disagree": 0}, "mean_difference": -0.076, "mean_absolute_difference_as_percent_of_the_mean_size": 4.3, "mean_absolute_difference_in_changes_between_members_as_percent_of_their_mean_size": 5.0}, "HSE06 against r²SCAN+rVV10": {"on_each_member's_sign": {"agree": 5, "disagree": 0}, "on_each_pair's_order": {"agree": 10, "disagree": 0}, "mean_difference": 0.002, "mean_absolute_difference_as_percent_of_the_mean_size": 0.1, "mean_absolute_difference_in_changes_between_members_as_percent_of_their_mean_size": 0.3}}}, {"quantity": "the energy to take off LaBr₃(g), in eV", "methods_and_checks": ["r²SCAN+rVV10. Each value is one local removal from the lowest structure that a search found, with ligands from within 5 Å. What stays behind was only relaxed, so a value is an upper bound, and can jump by several eV between members with the atom that was within reach and how well its hole heals. All the methods share those structures, so their agreement doesn't make such a jump a trend in etching. None has been checked against a measurement. RPBE, rev-vdW-DF2 and HSE06 are single points on the r²SCAN+rVV10 structures and lattice, and of those only rev-vdW-DF2 has dispersion. The cell keeps the untreated lattice, so a modified layer can be strained. Energies have no zero-point, thermal or spin–orbit terms, and none is a barrier."], "members": [{"member": "5.0 per nm², or 2/3 for each (1×1) cell of the unreconstructed face", "note": "Bonds cut: 4 La–O and 7 La–Br. It had 2 of its 3 ligands, and took 1 from other atoms. With the rest in its lowest known form it would be 6.67 eV in r²SCAN+rVV10.", "r²SCAN+rVV10": 6.82, "RPBE": 3.37, "rev-vdW-DF2": 6.14, "HSE06": 5.1}, {"member": "7.5 per nm², or 1 for each (1×1) cell of the unreconstructed face", "note": "Bonds cut: 3 La–O and 6 La–Br. It had 3 of its 3 ligands already.", "r²SCAN+rVV10": 6.53, "RPBE": 3.95, "rev-vdW-DF2": 5.96, "HSE06": 5.24}, {"member": "10.0 per nm², or 4/3 for each (1×1) cell of the unreconstructed face", "note": "Bonds cut: 3 La–O and 4 La–Br. It had 3 of its 3 ligands already. With the rest in its lowest known form it would be 4.76 eV in r²SCAN+rVV10.", "r²SCAN+rVV10": 6.14, "RPBE": 3.74, "rev-vdW-DF2": 5.65, "HSE06": 5.0}], "agreement": {"margin": 0.03, "all methods": {"on_each_member's_sign": {"agree": 3, "disagree": 0}, "on_each_pair's_order": {"agree": 1, "disagree": 2}}, "RPBE against r²SCAN+rVV10": {"on_each_member's_sign": {"agree": 3, "disagree": 0}, "on_each_pair's_order": {"agree": 1, "disagree": 2}, "mean_difference": -2.81, "mean_absolute_difference_as_percent_of_the_mean_size": 43.3, "mean_absolute_difference_in_changes_between_members_as_percent_of_their_mean_size": 154.4}, "rev-vdW-DF2 against r²SCAN+rVV10": {"on_each_member's_sign": {"agree": 3, "disagree": 0}, "on_each_pair's_order": {"agree": 3, "disagree": 0}, "mean_difference": -0.58, "mean_absolute_difference_as_percent_of_the_mean_size": 8.9, "mean_absolute_difference_in_changes_between_members_as_percent_of_their_mean_size": 27.9}, "HSE06 against r²SCAN+rVV10": {"on_each_member's_sign": {"agree": 3, "disagree": 0}, "on_each_pair's_order": {"agree": 2, "disagree": 1}, "mean_difference": -1.38, "mean_absolute_difference_as_percent_of_the_mean_size": 21.3, "mean_absolute_difference_in_changes_between_members_as_percent_of_their_mean_size": 85.3}}}]}